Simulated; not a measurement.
{"material": "Fm-3m CeO₂(110) on P6/mmm Li₃N(10-10)", "family": "junctions of semiconductors and insulators", "design": {"substrate": "Li3N", "film": "CeO2", "fit": 1}, "method": "One abrupt interface between two stoichiometric slabs in vacuum, at 0 K, with the film strained to the substrate. Each crystal was relaxed beforehand in r²SCAN+rVV10 in VASP. The learned potential PET-MAD ranked its faces and endings, and with D3 chose the arrangement, and but for a ferromagnet set the film's thinning and inner displacements and each slab's far face, which DFT holds as they are. r²SCAN+rVV10 in our DFT code (PAW, 480 eV, dipole correction) relaxed up to 6 Å on each side of the interface, and the same atoms of each slab alone, for up to three pairs of endings. The values are those of the pair with the highest work of separation less what its two cuts cost in the potential. Band edges are those of the unstrained bulk crystals in HSE06, plus any spin–orbit shift from r²SCAN in VASP, lined up by the atoms' potentials in each slab's middle, and followed to the interface along any field there.", "check_against_measurements": {"summary": "The valence offsets were compared with published measurements on 103 pairs, whatever face was measured, and the conduction offsets on 40, many of them derived from measured gaps. They were 0.91 and 0.93 eV off (root mean square). Half of the valence offsets were within 0.38 eV, but 19 missed by over 1 eV, and the worst by 3.9 eV. Sorted afterwards, those with a face that is said to be made neutral by a partly filled plane, or with a warning of a field, did no better than predicting no change, and those with a gap of over 6 eV were about 1.2 eV off. The work and the dipole are unchecked. About a fifth of the library was added after this comparison: most of its magnets, ordered alloys and semimetals, every crystal of over 24 atoms, and those with Pr, Nd or a noble gas.", "properties": {"valence offset": {"bar": "missed, with a mean error in a change of 0.92 eV, against a bar of 0.35 and 1.76 for predicting no change", "least_change_taken_as_resolved": "0.95 eV"}, "conduction offset": {"bar": "missed, with a mean error in a change of 0.70 eV, against a bar of 0.35 and 1.42 for predicting no change", "least_change_taken_as_resolved": "0.95 eV"}}}, "warnings": ["Nothing tests whether the two crystals would react, or whether this interface could be grown. Other faces, endings or oxygen contents can give very different values."], "caution": "Some of these results are doubtful; see the notes after them.", "substrate": {"formula": "Li3N", "space_group": "P6/mmm", "lattice_lengths_A": [3.611, 3.611, 3.853], "face": "(10-10)", "cells_in_the_ending": 1, "outer_planes_before_relaxing": "Li, LiN at 1.0 Å, Li at 2.1 Å", "hse06_gap_eV": 2.01, "spin_orbit_coupling_included": false, "bare_ionisation_energy_eV": 3.3, "bare_electron_affinity_eV": 1.3}, "film": {"formula": "CeO2", "space_group": "Fm-3m", "lattice_lengths_A": [5.422, 5.422, 5.422], "face": "(110)", "cells_in_the_ending": 1, "outer_planes_before_relaxing": "CeO₂, CeO₂ at 1.9 Å", "hse06_gap_eV": 3.48, "spin_orbit_coupling_included": true, "bare_ionisation_energy_eV": 6.08, "bare_electron_affinity_eV": 2.6}, "fit": "2 cells of CeO₂(110) on 3 of Li₃N(10-10), with [1-10] along [0001], in 41.7 Å² and 156 atoms; the film is strained by +0.5% and −0.1% in the plane and −0.1% along its normal", "values": {"valence_offset_eV": -2.08, "conduction_offset_eV": -0.61, "work_of_separation_J_per_m2": 1.86, "shortest_distance_across_A": 1.89, "interface_dipole_eV": 0.7, "alignment": "staggered (type II), with the lower conduction edge in CeO₂ and the higher valence edge in Li₃N"}, "standard_errors": {}, "definitions": {"valence_offset_eV": "The film's valence edge less the substrate's.", "conduction_offset_eV": "The film's conduction edge less the substrate's.", "work_of_separation_J_per_m2": "The energy to part the interface into two relaxed slabs, with the film still strained.", "shortest_distance_across_A": "The shortest distance between an atom of the substrate and one of the film.", "interface_dipole_eV": "How far joining raises the film's levels against the substrate's, from where a common vacuum level puts them."}, "search": ["the learned potential PET-MAD, with D3's dispersion, relaxed 32 placings, and has a work of separation of 2.20 J/m² for this one", "Li₃N ends, before relaxing and in one cell of its face, in Li, LiN at 1.0 Å, Li at 2.1 Å", "CeO₂ ends, before relaxing and in one cell of its face, in CeO₂, CeO₂ at 1.9 Å"], "other_endings": [], "bonding": "shortest distance across 1.89 Å (O–Li, the film's atom first); contacts within 1.17 times their covalent radii and 0.7 Å of both atoms' shortest: O–Li 19.2 per nm² at 1.89–2.00 Å, Ce–N 4.8 per nm² at 2.28–2.40 Å", "structure": {"cell_A": [[0.0, 3.853, 0.0], [-10.832, 0.0, 0.0], [0.0, 0.0, 56.0]], "symbols": "Li Li N Li Li Li N Li Li Li N Li Li Li N Li Li Li N Li Li Li N Li Li Li N Li Li Li N Li Li Li N Li Li Li N Li Li Li N Li Li Li N Li Li Li N Li Li Li N Li Li Li N Li Li Li N Li Li Li N Li Li Li N Li Li Li N Li Li Li N Li Li Li N Li Li Li N Li Li Li N Li Li Li N Li Ce O O Ce O O Ce O O Ce O O Ce O O Ce O O Ce O O Ce O O Ce O O Ce O O Ce O O Ce O O Ce O O Ce O O Ce O O Ce O O Ce O O Ce O O Ce O O Ce O O", "substrate_atoms": 96, "positions_from_the_learned_potential_A": [[-7.22, 1.92, 6.92], [-5.41, 3.85, 7.92], [-5.42, 1.92, 7.97], [-3.61, 1.92, 9.01], [-5.42, 1.93, 10.03], [-7.22, 0.0, 11.07], [-7.22, 1.93, 11.07], [-5.42, 1.93, 12.1], [-7.22, 1.93, 13.14], [-5.42, 0.0, 14.18], [-5.42, 1.93, 14.18], [-3.61, 1.93, 15.23], [-5.42, 1.93, 16.27], [-7.22, 0.0, 17.31], [-7.22, 1.93, 17.31], [-5.42, 1.93, 18.35], [-7.22, 1.93, 19.39], [-5.42, 0.0, 20.44], [-5.42, 1.93, 20.44], [-3.61, 1.93, 21.48], [-5.42, 1.93, 22.52], [-7.22, 0.0, 23.56], [-7.22, 1.93, 23.56], [-5.42, 1.93, 24.61], [-7.22, 1.93, 25.65], [-5.4, 0.03, 26.71], [-5.41, 1.96, 26.71], [-3.55, 2.0, 27.74], [-5.39, 2.01, 28.85], [-6.8, 0.13, 29.97], [-7.34, 2.05, 29.72], [-5.03, 2.77, 31.12], [-3.61, 1.92, 6.92], [-1.8, 3.85, 7.92], [-1.81, 1.92, 7.97], [-0.0, 1.92, 9.01], [-1.81, 1.93, 10.03], [-3.61, 0.0, 11.07], [-3.61, 1.93, 11.07], [-1.81, 1.93, 12.1], [-3.61, 1.93, 13.14], [-1.81, 0.0, 14.18], [-1.81, 1.93, 14.18], [-0.0, 1.93, 15.23], [-1.81, 1.93, 16.27], [-3.61, 0.0, 17.31], [-3.61, 1.93, 17.31], [-1.81, 1.93, 18.35], [-3.61, 1.93, 19.39], [-1.81, 0.0, 20.44], [-1.81, 1.93, 20.44], [-0.0, 1.93, 21.48], [-1.81, 1.93, 22.52], [-3.61, 0.0, 23.56], [-3.61, 1.93, 23.56], [-1.81, 1.93, 24.61], [-3.61, 1.93, 25.65], [-1.8, 0.09, 26.68], [-1.83, 2.02, 26.63], [-0.05, 2.11, 27.67], [-1.77, 2.32, 28.92], [-3.6, 0.25, 30.0], [-3.57, 2.16, 29.78], [-10.62, 2.67, 31.37], [-10.83, 1.92, 6.92], [-9.02, 3.85, 7.92], [-9.03, 1.92, 7.97], [-7.22, 1.92, 9.01], [-9.03, 1.93, 10.03], [-10.83, 0.0, 11.07], [-0.0, 1.93, 11.07], [-9.03, 1.93, 12.1], [-10.83, 1.93, 13.14], [-9.03, 0.0, 14.18], [-9.03, 1.93, 14.18], [-7.22, 1.93, 15.23], [-9.03, 1.93, 16.27], [-10.83, 0.0, 17.31], [-10.83, 1.93, 17.31], [-9.03, 1.93, 18.35], [-10.83, 1.93, 19.39], [-9.03, 0.0, 20.44], [-9.03, 1.93, 20.44], [-7.22, 1.93, 21.48], [-9.03, 1.93, 22.52], [-10.83, 0.0, 23.56], [-10.83, 1.93, 23.56], [-9.03, 1.93, 24.61], [-10.83, 1.93, 25.65], [-9.04, 3.83, 26.66], [-9.01, 1.9, 26.62], [-7.24, 2.03, 27.71], [-9.09, 1.76, 28.7], [-0.38, 0.49, 30.05], [-10.75, 2.38, 29.54], [-9.09, 3.46, 29.96], [-10.54, 0.11, 48.95], [-9.25, 2.03, 49.08], [-0.98, 2.03, 49.08], [-2.41, 2.03, 47.33], [-1.06, 0.11, 47.22], [-9.19, 0.1, 47.21], [-10.54, 0.11, 45.26], [-9.18, 2.03, 45.3], [-1.05, 2.03, 45.3], [-2.41, 2.03, 43.4], [-1.06, 0.11, 43.4], [-9.18, 0.11, 43.4], [-10.54, 0.11, 41.49], [-9.18, 2.03, 41.49], [-1.06, 2.03, 41.49], [-2.41, 2.03, 39.57], [-1.06, 0.11, 39.57], [-9.18, 0.11, 39.57], [-10.54, 0.11, 37.66], [-9.18, 2.03, 37.66], [-1.06, 2.03, 37.66], [-2.41, 2.04, 35.77], [-1.06, 0.12, 35.73], [-9.18, 0.1, 35.74], [-10.55, 0.15, 33.85], [-9.2, 2.0, 33.81], [-1.05, 2.07, 33.8], [-2.46, 2.06, 31.95], [-1.07, 0.16, 31.84], [-9.16, 3.83, 31.79], [-5.12, 0.11, 48.95], [-3.83, 2.03, 49.08], [-6.4, 2.03, 49.08], [-7.83, 2.03, 47.33], [-6.47, 0.11, 47.22], [-3.78, 0.1, 47.21], [-5.12, 0.11, 45.26], [-3.77, 2.03, 45.3], [-6.47, 2.03, 45.3], [-7.83, 2.03, 43.4], [-6.47, 0.11, 43.4], [-3.77, 0.11, 43.4], [-5.12, 0.11, 41.49], [-3.77, 2.03, 41.49], [-6.47, 2.03, 41.49], [-7.83, 2.03, 39.57], [-6.47, 0.11, 39.57], [-3.77, 0.11, 39.57], [-5.12, 0.11, 37.66], [-3.77, 2.03, 37.66], [-6.47, 2.03, 37.66], [-7.83, 2.03, 35.77], [-6.48, 0.09, 35.75], [-3.76, 0.11, 35.75], [-5.11, 0.12, 33.85], [-3.77, 2.03, 33.85], [-6.46, 1.99, 33.84], [-7.78, 1.91, 31.97], [-6.41, 0.0, 31.83], [-3.77, 0.09, 31.96]], "relaxed_positions_A": [[-7.22, 1.92, 6.92], [-5.41, 3.85, 7.92], [-5.42, 1.92, 7.97], [-3.61, 1.92, 9.01], [-5.42, 1.93, 10.03], [-7.22, 0.0, 11.07], [-7.22, 1.93, 11.07], [-5.42, 1.93, 12.1], [-7.22, 1.93, 13.14], [-5.42, 0.0, 14.18], [-5.42, 1.93, 14.18], [-3.61, 1.93, 15.23], [-5.42, 1.93, 16.27], [-7.22, 0.0, 17.31], [-7.22, 1.93, 17.31], [-5.42, 1.93, 18.35], [-7.22, 1.93, 19.39], [-5.42, 0.0, 20.44], [-5.42, 1.93, 20.44], [-3.61, 1.93, 21.48], [-5.42, 1.93, 22.52], [-7.22, 0.0, 23.56], [-7.22, 1.93, 23.56], [-5.42, 1.93, 24.61], [-7.22, 1.93, 25.65], [-5.4, 0.03, 26.72], [-5.41, 1.96, 26.74], [-3.55, 2.01, 27.74], [-5.39, 1.98, 28.84], [-6.8, 0.12, 30.0], [-7.35, 2.05, 29.76], [-5.05, 2.72, 31.13], [-3.61, 1.92, 6.92], [-1.8, 3.85, 7.92], [-1.81, 1.92, 7.97], [-0.0, 1.92, 9.01], [-1.81, 1.93, 10.03], [-3.61, 0.0, 11.07], [-3.61, 1.93, 11.07], [-1.81, 1.93, 12.1], [-3.61, 1.93, 13.14], [-1.81, 0.0, 14.18], [-1.81, 1.93, 14.18], [0.0, 1.93, 15.23], [-1.81, 1.93, 16.27], [-3.61, 0.0, 17.31], [-3.61, 1.93, 17.31], [-1.81, 1.93, 18.35], [-3.61, 1.93, 19.39], [-1.81, 0.0, 20.44], [-1.81, 1.93, 20.44], [0.0, 1.93, 21.48], [-1.81, 1.93, 22.52], [-3.61, 0.0, 23.56], [-3.61, 1.93, 23.56], [-1.81, 1.93, 24.61], [-3.61, 1.93, 25.65], [-1.8, 0.1, 26.71], [-1.82, 2.03, 26.66], [-0.04, 2.15, 27.68], [-1.76, 2.26, 28.91], [-3.58, 0.22, 30.02], [-3.56, 2.13, 29.82], [-10.62, 2.61, 31.42], [-10.83, 1.92, 6.92], [-9.02, 3.85, 7.92], [-9.03, 1.92, 7.97], [-7.22, 1.92, 9.01], [-9.03, 1.93, 10.03], [-10.83, 0.0, 11.07], [-0.0, 1.93, 11.07], [-9.03, 1.93, 12.1], [-10.83, 1.93, 13.14], [-9.03, 0.0, 14.18], [-9.03, 1.93, 14.18], [-7.22, 1.93, 15.23], [-9.03, 1.93, 16.27], [-10.83, 0.0, 17.31], [-10.83, 1.93, 17.31], [-9.03, 1.93, 18.35], [-10.83, 1.93, 19.39], [-9.03, 0.0, 20.44], [-9.03, 1.93, 20.44], [-7.22, 1.93, 21.48], [-9.03, 1.93, 22.52], [-10.83, 0.0, 23.56], [-10.83, 1.93, 23.56], [-9.03, 1.93, 24.61], [-10.83, 1.93, 25.65], [-9.04, 3.85, 26.65], [-9.01, 1.92, 26.65], [-7.24, 2.05, 27.72], [-9.1, 1.73, 28.71], [-0.41, 0.44, 30.06], [-10.76, 2.32, 29.59], [-9.11, 3.44, 29.98], [-10.55, 0.09, 49.0], [-9.26, 2.01, 49.12], [-1.0, 2.02, 49.13], [-2.43, 2.02, 47.37], [-1.07, 0.09, 47.26], [-9.21, 0.09, 47.26], [-10.55, 0.09, 45.3], [-9.2, 2.01, 45.35], [-1.07, 2.01, 45.35], [-2.42, 2.01, 43.45], [-1.07, 0.09, 43.45], [-9.19, 0.09, 43.45], [-10.55, 0.09, 41.53], [-9.19, 2.01, 41.53], [-1.07, 2.01, 41.53], [-2.42, 2.01, 39.62], [-1.07, 0.09, 39.62], [-9.19, 0.09, 39.62], [-10.55, 0.09, 37.7], [-9.19, 2.01, 37.7], [-1.07, 2.01, 37.7], [-2.42, 2.02, 35.79], [-1.07, 0.1, 35.78], [-9.19, 0.08, 35.78], [-10.56, 0.12, 33.88], [-9.21, 1.98, 33.86], [-1.05, 2.05, 33.85], [-2.48, 2.03, 31.97], [-1.08, 0.13, 31.89], [-9.17, 3.81, 31.84], [-5.13, 0.09, 49.0], [-3.84, 2.01, 49.12], [-6.41, 2.02, 49.13], [-7.84, 2.02, 47.37], [-6.49, 0.09, 47.26], [-3.79, 0.09, 47.26], [-5.13, 0.09, 45.3], [-3.78, 2.01, 45.35], [-6.48, 2.01, 45.35], [-7.84, 2.01, 43.45], [-6.49, 0.09, 43.45], [-3.78, 0.09, 43.45], [-5.13, 0.09, 41.53], [-3.78, 2.01, 41.53], [-6.49, 2.01, 41.53], [-7.84, 2.01, 39.62], [-6.49, 0.09, 39.62], [-3.78, 0.09, 39.62], [-5.13, 0.09, 37.7], [-3.78, 2.01, 37.7], [-6.49, 2.01, 37.7], [-7.84, 2.0, 35.79], [-6.49, 0.08, 35.8], [-3.77, 0.09, 35.8], [-5.12, 0.09, 33.89], [-3.78, 2.01, 33.89], [-6.47, 1.98, 33.88], [-7.79, 1.9, 31.99], [-6.42, -0.0, 31.88], [-3.78, 0.07, 32.0]], "largest_force_eV_per_A": 0.018}, "notes_on_the_results": {"warnings": ["The interface has rearranged, moving an atom of Li in Li₃N by 2.2 Å. The work includes that, and another search could end elsewhere."]}, "run_times": ["structure search with the learned potential PET-MAD and D3 (156 atoms): 475 s on 16 vCPUs (AMD EPYC).", "r²SCAN+rVV10 potentials and edges of a bulk crystal in our DFT code (4 atoms): 4 s on 16 vCPUs (AMD EPYC).", "HSE06 band edges of a bulk crystal in our DFT code (4 atoms): 6 s on 16 vCPUs (AMD EPYC).", "r²SCAN+rVV10 potentials and edges of a bulk crystal in our DFT code (3 atoms): 14 s on 16 vCPUs (AMD EPYC).", "HSE06 band edges of a bulk crystal in our DFT code (3 atoms): 74 s on 16 vCPUs (AMD EPYC).", "r²SCAN+rVV10 relaxation of a slab in our DFT code, 2 runs (60 to 156 atoms): 585 to 5,174 s each on 16 vCPUs (AMD EPYC, Intel Xeon).", "r²SCAN+rVV10 single point of a slab in our DFT code, 2 runs (60 to 156 atoms): 134 to 1,397 s each on 16 vCPUs (AMD EPYC).", "r²SCAN+rVV10 relaxation of a slab in our DFT code (96 atoms): 38 s on 16 vCPUs (Intel Xeon).", "r²SCAN+rVV10 single point of a slab in our DFT code (96 atoms): 19 s on 16 vCPUs (AMD EPYC)."]}